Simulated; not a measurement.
{"series": "Wet etching by H₃O⁺ (hydrolysis), with 3 further water molecules: SiR with three bridges to the cage Si₄(CH₂)₆", "what_changes": "the group R on the centre", "about": "These values are gathered from the members' own records, and the series may have further members that aren't given here. A pair of members is compared in the methods that have both. The methods disagree on it if two put it in opposite orders, each by more than any stated margin, and it's otherwise too close to tell if one is within that margin. Signs are counted likewise. A percentage is null where the mean size is within the margin. Agreement between methods doesn't show that they're right.", "quantities": [{"quantity": "the free-energy barrier at 25 °C, in kJ/mol, as the largest rise from the separate reactants, their complex or an intermediate", "methods_and_checks": ["Each cluster is a free molecule, whose name gives the bond that breaks after a dash, or as atoms 1 and 2 of its SMILES, and one step's rate isn't a film's etch rate. The functionals' values are def2-TZVPD single points by PySCF 2.15.1, in SMD water unless another continuum is named, on B3LYP-D4's structures, which a learned potential proposed, and with B3LYP-D4's vibrations. Any CCSD(T) is Psi4 1.11's DLPNO, with MP2's correction to the basis limit and ωB97M-V's solvation. The separate reactants are the cluster alone, and the etchant with its waters, each at 1 mol/L but for water, which is pure. Every method's barrier is along the path whose top is the lowest found by ωB97M-V, though it may start from a minimum beside that path, and every method's highest free energy is on that same path, which needn't be the lowest by the other methods. These calculations missed their check against measurements. ωB97M-V's barriers are 13 kJ/mol (17%) off on average for molecules in water, and order 49 of 53 clearly different pairs rightly, but its differences are about as far off as the measured ones are large. Against films' etch rates it's 27 kJ/mol (30%) off for Si, Ge and their compounds, and 44 (54%) too low for metals' oxides. It orders only 24 of 35 clear pairs of films rightly, and wrongly makes nitride faster than silica in dilute HF, and Ge slower than Si in H₂O₂.", "H₃O⁺ has to stay beside the bond, and one of its own few waters attacks, so its barrier is probably higher than in a bath. ", "Water's own path also runs in such a bath, so a barrier above water's doesn't mean that this etchant slows the step."], "members": [{"member": "SiH–CH₂ at a corner of the cage Si₄(CH₂)₆, whose other corners bear H", "note": "Dissociative.", "ωB97M-V": 169.0, "PBE0-D3(BJ)": 174.5, "r²SCAN-D4": 171.6, "LC-ωPBE-D3(BJ)": 179.6, "ωB97M-V in C-PCM": 174.9}, {"member": "Si(OH)–CH₂ at a corner of the cage Si₄(CH₂)₆, whose other corners bear H", "note": "Dissociative.", "ωB97M-V": 157.9, "PBE0-D3(BJ)": 150.7, "r²SCAN-D4": 145.3, "LC-ωPBE-D3(BJ)": 160.0, "ωB97M-V in C-PCM": 156.2}, {"member": "SiF–CH₂ at a corner of the cage Si₄(CH₂)₆, whose other corners bear H", "note": "Direct.", "PBE0-D3(BJ)": 187.9, "r²SCAN-D4": 180.3, "LC-ωPBE-D3(BJ)": 188.7, "ωB97M-V in C-PCM": 177.3}]}, {"quantity": "the path's highest free energy above the separate reactants at 25 °C, in kJ/mol", "methods_and_checks": ["Each cluster is a free molecule, whose name gives the bond that breaks after a dash, or as atoms 1 and 2 of its SMILES, and one step's rate isn't a film's etch rate. The functionals' values are def2-TZVPD single points by PySCF 2.15.1, in SMD water unless another continuum is named, on B3LYP-D4's structures, which a learned potential proposed, and with B3LYP-D4's vibrations. Any CCSD(T) is Psi4 1.11's DLPNO, with MP2's correction to the basis limit and ωB97M-V's solvation. The separate reactants are the cluster alone, and the etchant with its waters, each at 1 mol/L but for water, which is pure. Every method's barrier is along the path whose top is the lowest found by ωB97M-V, though it may start from a minimum beside that path, and every method's highest free energy is on that same path, which needn't be the lowest by the other methods. These calculations missed their check against measurements. ωB97M-V's barriers are 13 kJ/mol (17%) off on average for molecules in water, and order 49 of 53 clearly different pairs rightly, but its differences are about as far off as the measured ones are large. Against films' etch rates it's 27 kJ/mol (30%) off for Si, Ge and their compounds, and 44 (54%) too low for metals' oxides. It orders only 24 of 35 clear pairs of films rightly, and wrongly makes nitride faster than silica in dilute HF, and Ge slower than Si in H₂O₂.", "H₃O⁺ has to stay beside the bond, and one of its own few waters attacks, so its barrier is probably higher than in a bath. ", "Water's own path also runs in such a bath, so a barrier above water's doesn't mean that this etchant slows the step."], "members": [{"member": "SiH–CH₂ at a corner of the cage Si₄(CH₂)₆, whose other corners bear H", "ωB97M-V": 169.0, "PBE0-D3(BJ)": 174.5, "r²SCAN-D4": 171.6, "LC-ωPBE-D3(BJ)": 179.6, "ωB97M-V in C-PCM": 174.9}, {"member": "Si(OH)–CH₂ at a corner of the cage Si₄(CH₂)₆, whose other corners bear H", "ωB97M-V": 157.9, "PBE0-D3(BJ)": 150.7, "r²SCAN-D4": 145.3, "LC-ωPBE-D3(BJ)": 160.0, "ωB97M-V in C-PCM": 156.2}, {"member": "SiF–CH₂ at a corner of the cage Si₄(CH₂)₆, whose other corners bear H", "PBE0-D3(BJ)": 187.9, "r²SCAN-D4": 180.3, "LC-ωPBE-D3(BJ)": 188.7, "ωB97M-V in C-PCM": 177.3}]}]}